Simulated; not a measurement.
{"subject": "The ideal tensile strength of the Σ3 (111)[1-10] symmetric tilt boundary of NiSi2 (fluorite)", "series": ["Tensile strength of grain boundaries in NiSi2 (fluorite): symmetric tilt about [1-10]", "Tensile strength of grain boundaries in NiSi2 (fluorite): symmetric tilt about [11-2]", "Tensile strength of grain boundaries in NiSi2 (fluorite): twist on (111)", "Tensile strength of grain boundaries in NiSi2 (fluorite): the misorientation of the (111) twin, on other planes through [1-10]", "Tensile strength of the Σ3 (111)[1-10] symmetric tilt boundary in fluorite crystals"], "method": "Plane-wave PAW DFT in VASP 6.6.1 (our patched build, which its runs name), at 0 K, without vibrations or spin–orbit coupling. A periodic bicrystal is stretched along its boundaries' normal, with its width held at the bulk's and no shear strain, and its atoms are relaxed at each step. The strength is the highest normal stress on that path. r²SCAN, PBEsol and RPBE each have a path of their own, on their own lattice and with their own random shaking. The cell is too small for a crack or a dislocation to start locally, so this is an ideal strength, far above a real one. The cell has 30 sites, is 3.8 Å across at its narrowest, and has two equivalent boundaries about 16 Å apart. Their starting form was proposed by a search on potentials, relaxed by DFT in our DFT code, and scaled to VASP's lattice. Strains count from that clean cell's height. The steps are of 3% strain, until the stress has fallen by a fifth, or for three steps after its highest. A bicrystal goes on past such a fall while it has slid more than it has opened, and for up to six steps after its highest while its stress is rising again. Two more, of 1.5% and 0.75%, then start from the highest point so far, and from any earlier peak that it fell a fifth from. Each step's start is shaken by 0.02 Å, and relaxed without symmetry, by an optimiser of ours, to 0.008 eV/Å, or until its stress is 30% under the highest. So a stress that is marked as not fully relaxed shows only where we stopped, and might have fallen to nothing. No test for saddles follows, and the highest point usually lies slightly past an instability. The perfect crystal is stretched along the same direction, but unshaken and in its smallest cell, so no slip or longer wave can lower its strength. The datasets are Ni and Si, the cutoff is 450 eV, and the Gaussian smearing is 0.15 eV. The bicrystal's mesh is 9×9×1. Stresses are corrected for the basis's own (Pulay) stress, which was found from the bulk's energies, and is +0.1 GPa in r²SCAN. The k-points that are listed for the lattice's runs are counted before the crystal's symmetry reduced them. The paths have no spin. r²SCAN's highest point is also solved from a start with parallel moments on its transition metals, though a rough first run in PBEsol can remove weak ones.", "known_errors": "In our tests, other shaking and a finer k-mesh changed 15 strengths of six boundaries by a median 2%, but one by over 10% (Cu with Bi), and moved Cu's stresses before the peak by up to 9% of its strength, and Al's by about 5%. Merely rerunning an Ir boundary that rearranges changed its strength by up to 12%. Doubling the cell's narrow side lowered the strength of Mo's Σ5 (310) by 11%, and made the Σ3 (111) of Mo and W give way sooner too, but didn't change that of NiAl's Σ5 (310). A second code, our DFT code, with the unstretched cell's height and shear relaxed, gave seven r²SCAN strengths from 5% lower to 0.5% higher. ", "lab_check": "Ideal strengths of grain boundaries have no lab check, as real ones fail from flaws at far lower stresses.", "the_perfect_crystal": {"strain_percent_and_stress_GPa": {"r²SCAN": [[0.0, 0.0], [3.0, 7.6], [6.0, 13.0], [9.0, 17.1], [12.0, 20.4], [15.0, 22.5], [18.0, 23.2], [21.0, 24.4], [24.0, 25.6], [27.0, 26.6], [30.0, 27.5], [33.0, 28.3], [36.0, 28.9], [39.0, 29.1], [40.5, 29.1], [41.25, 29.1], [42.0, 29.0], [45.0, 28.6], [48.0, 28.1]], "PBEsol": [[0.0, -0.1], [3.0, 7.2], [6.0, 12.5], [9.0, 16.5], [12.0, 19.8], [15.0, 22.7], [18.0, 24.8], [21.0, 26.2], [24.0, 27.7], [27.0, 29.0], [30.0, 29.9], [33.0, 30.6], [36.0, 31.0], [39.0, 31.0], [39.75, 31.0], [40.5, 30.9], [42.0, 30.8], [45.0, 30.3], [48.0, 29.7]], "RPBE": [[0.0, -0.1], [3.0, 6.2], [6.0, 10.7], [9.0, 13.8], [12.0, 16.1], [15.0, 18.0], [18.0, 19.1], [21.0, 20.4], [24.0, 21.6], [27.0, 22.6], [30.0, 23.2], [33.0, 23.9], [36.0, 24.3], [39.0, 24.4], [39.75, 24.4], [40.5, 24.4], [42.0, 24.3], [45.0, 23.9], [48.0, 23.5]]}, "strength_GPa": {"r²SCAN": 29.1, "PBEsol": 31.0, "RPBE": 24.4}, "r²SCAN_at_the_highest_stress": {"mean_sideways_stress_GPa": 11.6, "shear_stress_on_the_plane_GPa": 0.0}}, "the_boundary": {"strain_percent_and_stress_GPa": {"r²SCAN": [[0.0, 0.1], [3.0, 7.3], [6.0, 12.3], [9.0, 14.3], [9.75, 7.2, "not fully relaxed"], [10.5, 10.0, "not fully relaxed"], [12.0, 8.1, "not fully relaxed"]], "PBEsol": [[0.0, 0.3], [3.0, 6.9], [6.0, 11.8], [9.0, 13.9], [9.75, 9.6, "not fully relaxed"], [10.5, 8.2, "not fully relaxed"], [12.0, 8.9, "not fully relaxed"]], "RPBE": [[0.0, 0.6], [3.0, 6.3], [6.0, 10.4], [7.5, 11.4], [8.25, 11.5], [9.0, 6.0, "not fully relaxed"]]}, "strength_GPa": {"r²SCAN": 14.3, "PBEsol": 13.9, "RPBE": 11.5}, "r²SCAN_at_the_highest_stress": {"mean_sideways_stress_GPa": 7.3, "shear_stress_on_the_plane_GPa": 0.0}, "r²SCAN_structures": {"most_stretched_bond": {"atoms": "Si–Si", "length_A": {"at_0_percent": 2.4, "at_the_highest_stress": 2.92}, "its_nearer_atom_from_a_boundary_A": 1.2}, "roomiest_hole": {"at_0_percent": {"radius_to_the_nearest_nucleus_A": 2.5, "that_atom's_first_distance_from_a_boundary_A": 1}, "at_the_highest_stress": {"radius_to_the_nearest_nucleus_A": 2.6, "that_atom's_first_distance_from_a_boundary_A": 1}, "at_12_percent_not_fully_relaxed": {"radius_to_the_nearest_nucleus_A": 2.9, "that_atom's_first_distance_from_a_boundary_A": 1}}, "largest_sideways_slip_between_neighbours_A": {"at_the_highest_stress": 0.0, "at_12_percent_not_fully_relaxed": 0.2}}}, "result": {"strength_GPa": {"r²SCAN": 14.3, "PBEsol": 13.9, "RPBE": 11.5}, "change_from_the_perfect_crystal_percent": {"r²SCAN": -50.8, "PBEsol": -55.0, "RPBE": -53.1}, "agreement": "The methods span 20% of the highest strength. In r²SCAN, PBEsol and RPBE it's weaker than the perfect crystal."}, "structure": {"about": "The bicrystal at its highest stress, relaxed in r²SCAN, in Cartesian Å. Its boundaries began near 0.5 and 0.0 of its height.", "cell": [[3.807, 0.0, 0.0], [1.904, 3.297, 0.0], [0.0, 0.0, 35.666]], "atoms": ["Si 1.90 0.01 1.46", "Ni 1.90 2.20 2.44", "Si 3.81 1.11 3.12", "Si 1.91 2.21 4.76", "Ni 3.81 1.11 5.66", "Si 1.91 0.01 6.48", "Si 3.81 1.11 8.05", "Ni 1.91 0.01 8.92", "Si 1.91 2.21 9.78", "Si 1.91 0.01 11.35", "Ni 1.91 2.21 12.18", "Si 3.81 1.11 13.07", "Si 1.91 2.21 14.71", "Ni 3.81 1.11 15.39", "Si 1.91 0.01 16.38", "Si 1.90 0.00 19.30", "Ni 3.81 1.10 20.28", "Si 1.90 2.20 20.97", "Si 3.81 1.10 22.60", "Ni 1.90 2.20 23.50", "Si 1.90 0.00 24.32", "Si 1.90 2.20 25.89", "Ni 1.90 0.00 26.76", "Si 3.81 1.10 27.63", "Si 1.90 0.01 29.20", "Ni 3.81 1.10 30.02", "Si 1.90 2.20 30.92", "Si 3.81 1.11 32.55", "Ni 1.91 2.20 33.24", "Si 1.91 0.01 34.22"]}, "run_times": ["r²SCAN stresses of the perfect crystal, for its lattice, in VASP (3 atoms): 204 s on 16 vCPUs (AMD EPYC).", "PBEsol stresses of the perfect crystal, for its lattice, in VASP (3 atoms): 64 s on 16 vCPUs (AMD EPYC).", "RPBE stresses of the perfect crystal, for its lattice, in VASP (3 atoms): 122 s on 16 vCPUs (AMD EPYC).", "r²SCAN relaxation in VASP, 7 runs (30 atoms): 503 to 1,002 s each on 32 vCPUs (AMD EPYC, Intel Xeon).", "r²SCAN single point from other starting moments in VASP (30 atoms): 628 s on 32 vCPUs (Intel Xeon).", "PBEsol relaxation in VASP, 7 runs (30 atoms): 353 to 655 s each on 32 vCPUs (AMD EPYC, Intel Xeon).", "RPBE relaxation in VASP, 6 runs (30 atoms): 279 to 686 s each on 32 vCPUs (AMD EPYC, Intel Xeon).", "r²SCAN relaxation in VASP, 19 runs (3 atoms): 131 to 718 s each on 16 vCPUs (AMD EPYC, Intel Xeon).", "r²SCAN single point from other starting moments in VASP (3 atoms): 2,071 s on 16 vCPUs (AMD EPYC).", "PBEsol relaxation in VASP, 19 runs (3 atoms): 58 to 254 s each on 16 vCPUs (AMD EPYC, Intel Xeon).", "RPBE relaxation in VASP, 19 runs (3 atoms): 93 to 160 s each on 16 vCPUs (AMD EPYC, Intel Xeon)."]}